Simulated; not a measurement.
{"material": "P4₂/mnm GeO₂(100) on Ama2 Sr₂GeSe₄(010)", "family": "junctions of semiconductors and insulators", "design": {"substrate": "Sr2GeSe4", "film": "GeO2", "fit": 1}, "method": "One abrupt interface between two stoichiometric slabs in vacuum, at 0 K, with the film strained to the substrate. Indices are on the axes of each space group's standard setting. Each crystal was relaxed beforehand in r²SCAN+rVV10 in VASP. The learned potential PET-MAD ranked its faces and endings, and with D3 chose the arrangement, and but for magnetic metals and some other magnets set the film's thinning and inner displacements and each slab's far face, which DFT holds as they are. r²SCAN+rVV10 in our DFT code (PAW, 480 eV, dipole correction) relaxed up to 6 Å on each side of the interface, and the same atoms of each slab alone, for up to three pairs of endings. The values are those of the pair with the highest work of separation less the cost of its two cuts, which is the potential's less what the bare slabs gain in DFT. Band edges are those of the unstrained bulk crystals in HSE06, plus any spin–orbit shift from r²SCAN in VASP, lined up by the atoms' potentials in each slab's middle, and followed to the interface along any field there.", "check_against_measurements": {"summary": "The valence offsets were compared with published measurements on 103 pairs, whatever face was measured, and the conduction offsets on 40, many of them derived from measured gaps. They were 0.91 and 0.93 eV off (root mean square). Half of the valence offsets were within 0.38 eV, but 19 missed by over 1 eV, and the worst by 3.9 eV. Sorted afterwards, those with a face that is said to be made neutral by a partly filled plane, or with a warning of a field, did no better than predicting no change, and those with a gap of over 6 eV were about 1.2 eV off. The work and the dipole are unchecked. About a fifth of the library was added after this comparison: most of its magnets, ordered alloys and semimetals, every crystal of over 24 atoms, and those with Pr, Nd or a noble gas.", "properties": {"valence offset": {"bar": "missed, with a mean error in a change of 0.92 eV, against a bar of 0.35 and 1.76 for predicting no change", "least_change_taken_as_resolved": "0.95 eV"}, "conduction offset": {"bar": "missed, with a mean error in a change of 0.70 eV, against a bar of 0.35 and 1.42 for predicting no change", "least_change_taken_as_resolved": "0.95 eV"}}}, "warnings": ["Nothing tests how far the two crystals would react in time, or whether this interface could be grown. Other faces, endings or oxygen contents can give very different values."], "caution": "Some of these results are doubtful; see the notes after them.", "substrate": {"formula": "Sr2GeSe4", "space_group": "Ama2", "lattice_lengths_A": [10.294, 10.559, 7.439], "face": "(010)", "cells_in_the_ending": 1, "outer_planes_before_relaxing": "Sr, Se₂ at 0.8 Å, SrSe₂ at 2.2 Å, Ge at 2.4 Å (the cut goes through a plane of Sr₂, and leaves it partly filled, with Sr)", "on_the_relaxed_bare_face": "each element's outermost atom lies at a depth of 0.0 Å for Sr, 0.1 Å for Se and 1.7 Å for Ge", "hse06_gap_eV": 2.63, "r2scan_rvv10_gap_without_spin_orbit_coupling_eV": 2.13, "spin_orbit_coupling_included": true, "bare_ionisation_energy_eV": 4.97, "bare_electron_affinity_eV": 2.34}, "film": {"formula": "GeO2", "space_group": "P4_2/mnm", "lattice_lengths_A": [4.4, 4.4, 2.875], "face": "(100)", "cells_in_the_ending": 1, "outer_planes_before_relaxing": "O, Ge at 0.9 Å, O at 1.7 Å, O at 2.2 Å", "on_the_relaxed_bare_face": "each element's outermost atom lies at a depth of 0.0 Å for O and 0.9 Å for Ge", "note": "The lattice lengths are the unstrained crystal's, and the bare levels the strained film's.", "hse06_gap_eV": 3.75, "r2scan_rvv10_gap_without_spin_orbit_coupling_eV": 2.51, "spin_orbit_coupling_included": true, "bare_ionisation_energy_eV": 9.31, "bare_electron_affinity_eV": 5.56}, "fit": "6 cells of GeO₂(100) on 1 of Sr₂GeSe₄(010), with [01-2] along [001], in 76.6 Å² and 200 atoms; the film is strained by +5.0% and −3.9% in the plane and −0.4% along its normal", "values": {"valence_offset_eV": -2.42, "conduction_offset_eV": -1.3, "work_of_separation_J_per_m2": 0.58, "shortest_distance_across_A": 2.37, "interface_dipole_eV": 1.92, "alignment": "staggered (type II), with the lower conduction edge in GeO₂ and the higher valence edge in Sr₂GeSe₄"}, "standard_errors": {}, "definitions": {"valence_offset_eV": "The film's valence edge less the substrate's.", "conduction_offset_eV": "The film's conduction edge less the substrate's.", "work_of_separation_J_per_m2": "The energy to part the interface into two relaxed slabs, with the film still strained.", "shortest_distance_across_A": "The shortest distance between an atom of the substrate and one of the film.", "interface_dipole_eV": "How far joining raises the film's levels against the substrate's, from where a common vacuum level puts them."}, "search": ["the learned potential PET-MAD, with D3's dispersion, relaxed 32 placings, and has a work of separation of 0.60 J/m² for this one", "Sr₂GeSe₄ ends, before relaxing and in one cell of its face, in Sr, Se₂ at 0.8 Å, SrSe₂ at 2.2 Å, Ge at 2.4 Å (the cut goes through a plane of Sr₂, and leaves it partly filled, with Sr)", "GeO₂ ends, before relaxing and in one cell of its face, in O, Ge at 0.9 Å, O at 1.7 Å, O at 2.2 Å"], "other_endings": [], "bonding": "shortest distance across 2.37 Å (O–Sr, the film's atom first); contacts within 1.17 times their covalent radii and 0.7 Å of both atoms' shortest: O–Sr 5.2 per nm² at 2.37–2.56 Å, Ge–Se 1.3 per nm² at 2.52 Å", "structure": {"cell_A": [[7.439, 0.0, 0.0], [0.0, 10.294, 0.0], [0.0, 0.0, 53.76]], "symbols": "Sr Se Se Sr Se Se Ge Ge Se Se Sr Se Se Sr Sr Se Se Sr Se Se Ge Ge Se Se Sr Se Se Sr Sr Se Se Sr Se Se Ge Ge Se Se Sr Se Se Sr Sr Se Se Sr Se Se Ge Ge Se Se Sr Se Se Sr O Ge O O Ge O O Ge O O Ge O O Ge O O Ge O O Ge O O Ge O O Ge O O Ge O O Ge O O Ge O O Ge O O Ge O O Ge O O Ge O O Ge O O Ge O O Ge O O Ge O O Ge O O Ge O O Ge O O Ge O O Ge O O Ge O O Ge O O Ge O O Ge O O Ge O O Ge O O Ge O O Ge O O Ge O O Ge O O Ge O O Ge O O Ge O O Ge O O Ge O O Ge O O Ge O O Ge O O Ge O O Ge O O Ge O O Ge O O Ge O", "substrate_atoms": 56, "positions_from_the_learned_potential_A": [[0.29, 0.1, 7.39], [5.98, 2.56, 7.51], [1.19, 7.54, 7.47], [3.9, 7.48, 8.91], [2.71, 0.74, 9.06], [2.92, 4.49, 9.01], [4.27, 2.56, 9.11], [0.19, 7.57, 9.63], [6.2, 9.45, 9.73], [6.27, 5.71, 9.88], [0.46, 3.07, 10.04], [5.23, 2.41, 11.27], [1.92, 7.65, 11.27], [3.65, 10.26, 12.04], [3.89, 5.06, 12.08], [1.98, 2.57, 12.78], [5.12, 7.72, 12.84], [0.41, 7.72, 14.06], [6.37, 0.63, 14.34], [6.37, 4.52, 14.34], [0.28, 2.57, 14.43], [3.99, 7.72, 14.94], [2.66, 9.67, 15.02], [2.66, 5.77, 15.02], [4.13, 2.57, 15.31], [1.4, 2.57, 16.52], [5.7, 7.72, 16.58], [0.0, 0.0, 17.32], [0.0, 5.15, 17.32], [5.7, 2.57, 18.06], [1.4, 7.72, 18.12], [4.13, 7.72, 19.34], [2.66, 0.63, 19.62], [2.66, 4.52, 19.62], [3.99, 2.57, 19.71], [0.28, 7.72, 20.22], [6.37, 9.67, 20.3], [6.37, 5.77, 20.3], [0.41, 2.57, 20.59], [5.12, 2.57, 21.8], [1.98, 7.72, 21.86], [3.78, 0.02, 22.72], [3.61, 5.01, 22.87], [1.76, 2.55, 23.26], [5.11, 7.56, 23.67], [0.5, 8.11, 24.56], [6.32, 0.33, 24.56], [5.75, 3.9, 25.02], [0.09, 2.29, 24.9], [4.02, 7.83, 25.77], [2.7, 9.76, 25.71], [2.6, 5.96, 25.77], [4.46, 1.65, 26.83], [1.2, 2.34, 26.93], [5.82, 8.22, 27.37], [7.4, 5.15, 27.13], [5.97, 3.61, 46.37], [0.07, 3.15, 45.42], [7.01, 4.82, 44.63], [6.94, 2.19, 44.0], [5.2, 2.31, 43.19], [0.99, 4.2, 42.36], [5.94, 3.34, 41.84], [0.24, 3.17, 41.0], [6.92, 4.69, 40.15], [6.92, 2.12, 39.67], [5.2, 2.31, 38.81], [0.99, 4.21, 37.96], [5.95, 3.36, 37.48], [0.24, 3.17, 36.62], [6.92, 4.69, 35.77], [6.92, 2.12, 35.29], [5.2, 2.31, 34.43], [1.0, 4.19, 33.59], [5.93, 3.33, 33.06], [0.23, 3.15, 32.29], [6.98, 4.73, 31.51], [7.0, 2.26, 30.78], [5.16, 2.31, 30.12], [1.16, 4.48, 29.14], [5.97, 8.75, 46.37], [0.07, 8.3, 45.42], [7.01, 9.97, 44.63], [6.94, 7.34, 44.0], [5.2, 7.46, 43.19], [0.99, 9.34, 42.36], [5.94, 8.49, 41.84], [0.24, 8.32, 41.0], [6.92, 9.84, 40.15], [6.92, 7.27, 39.67], [5.2, 7.46, 38.81], [0.99, 9.36, 37.96], [5.95, 8.5, 37.48], [0.24, 8.32, 36.62], [6.92, 9.84, 35.77], [6.92, 7.27, 35.29], [5.2, 7.46, 34.43], [0.97, 9.36, 33.58], [5.93, 8.47, 33.02], [0.23, 8.31, 32.24], [6.91, 9.9, 31.36], [7.08, 7.38, 30.76], [5.03, 7.43, 29.74], [1.03, 9.57, 29.04], [1.01, 1.89, 46.37], [2.55, 1.44, 45.42], [2.05, 3.11, 44.63], [1.98, 0.48, 44.0], [0.24, 0.59, 43.19], [3.47, 2.48, 42.36], [0.98, 1.63, 41.84], [2.72, 1.45, 41.0], [1.96, 2.98, 40.15], [1.96, 0.4, 39.67], [0.24, 0.59, 38.81], [3.47, 2.5, 37.96], [0.99, 1.64, 37.48], [2.72, 1.45, 36.62], [1.96, 2.98, 35.77], [1.96, 0.4, 35.29], [0.24, 0.59, 34.43], [3.45, 2.48, 33.57], [0.98, 1.61, 33.05], [2.71, 1.43, 32.24], [1.99, 3.02, 31.41], [2.03, 0.53, 30.78], [0.12, 0.55, 29.96], [3.67, 2.77, 29.03], [1.01, 7.04, 46.37], [2.55, 6.59, 45.42], [2.05, 8.25, 44.63], [1.98, 5.63, 44.0], [0.24, 5.74, 43.19], [3.47, 7.63, 42.36], [0.98, 6.77, 41.84], [2.72, 6.6, 41.0], [1.96, 8.12, 40.15], [1.96, 5.55, 39.67], [0.24, 5.74, 38.81], [3.47, 7.64, 37.96], [0.99, 6.79, 37.48], [2.72, 6.6, 36.62], [1.96, 8.12, 35.77], [1.96, 5.55, 35.29], [0.24, 5.74, 34.43], [3.48, 7.64, 33.59], [0.99, 6.76, 33.06], [2.77, 6.64, 32.24], [1.99, 8.22, 31.48], [2.07, 5.66, 30.88], [0.23, 5.73, 30.23], [3.28, 7.75, 29.08], [3.49, 0.18, 46.37], [5.03, 10.02, 45.42], [4.53, 1.39, 44.63], [4.46, 9.06, 44.0], [2.72, 9.17, 43.19], [5.95, 0.76, 42.36], [3.46, 10.2, 41.84], [5.2, 10.03, 41.0], [4.44, 1.26, 40.15], [4.44, 8.98, 39.67], [2.72, 9.17, 38.81], [5.95, 0.78, 37.96], [3.47, 10.22, 37.48], [5.2, 10.03, 36.62], [4.44, 1.26, 35.77], [4.44, 8.98, 35.29], [2.72, 9.17, 34.43], [5.93, 0.76, 33.56], [3.46, 10.19, 33.04], [5.18, 10.0, 32.19], [4.45, 1.32, 31.42], [4.47, 9.12, 30.69], [2.56, 9.11, 30.03], [5.96, 1.09, 29.0], [3.49, 5.32, 46.37], [5.03, 4.87, 45.42], [4.53, 6.54, 44.63], [4.46, 3.91, 44.0], [2.72, 4.03, 43.19], [5.95, 5.91, 42.36], [3.46, 5.06, 41.84], [5.2, 4.88, 41.0], [4.44, 6.41, 40.15], [4.44, 3.83, 39.67], [2.72, 4.02, 38.81], [5.95, 5.93, 37.96], [3.47, 5.07, 37.48], [5.2, 4.88, 36.62], [4.44, 6.41, 35.77], [4.44, 3.83, 35.29], [2.72, 4.02, 34.43], [5.94, 5.93, 33.59], [3.49, 5.08, 33.06], [5.2, 4.94, 32.25], [4.5, 6.5, 31.32], [4.52, 3.96, 30.84], [2.68, 3.98, 30.08], [6.18, 5.82, 29.16]], "relaxed_positions_A": [[0.29, 0.1, 7.39], [5.98, 2.56, 7.51], [1.19, 7.54, 7.47], [3.9, 7.48, 8.91], [2.71, 0.74, 9.06], [2.92, 4.49, 9.01], [4.27, 2.56, 9.11], [0.19, 7.57, 9.63], [6.2, 9.45, 9.73], [6.27, 5.71, 9.88], [0.46, 3.07, 10.04], [5.23, 2.41, 11.27], [1.92, 7.65, 11.27], [3.65, 10.26, 12.04], [3.89, 5.06, 12.08], [1.98, 2.57, 12.78], [5.12, 7.72, 12.84], [0.41, 7.72, 14.06], [6.37, 0.63, 14.34], [6.37, 4.52, 14.34], [0.28, 2.57, 14.43], [3.99, 7.72, 14.94], [2.66, 9.67, 15.02], [2.66, 5.77, 15.02], [4.13, 2.57, 15.31], [1.4, 2.57, 16.52], [5.7, 7.72, 16.58], [0.0, 0.0, 17.32], [0.0, 5.15, 17.32], [5.7, 2.57, 18.06], [1.4, 7.72, 18.12], [4.13, 7.72, 19.34], [2.66, 0.63, 19.62], [2.66, 4.52, 19.62], [3.99, 2.57, 19.71], [0.28, 7.72, 20.22], [6.37, 9.67, 20.3], [6.37, 5.77, 20.3], [0.41, 2.57, 20.59], [5.12, 2.57, 21.8], [1.98, 7.72, 21.86], [3.78, -0.01, 22.61], [3.56, 4.99, 22.77], [1.73, 2.53, 23.48], [5.12, 7.49, 23.6], [0.5, 8.03, 24.46], [6.25, 0.22, 24.56], [5.65, 3.78, 25.05], [-0.03, 2.16, 25.01], [4.01, 7.84, 25.67], [2.64, 9.72, 25.54], [2.62, 5.93, 25.75], [4.26, 1.6, 26.75], [1.06, 2.21, 27.19], [5.84, 8.42, 27.22], [7.32, 5.19, 26.95], [5.99, 3.86, 46.06], [0.1, 3.4, 45.11], [7.04, 5.07, 44.32], [6.97, 2.44, 43.69], [5.22, 2.56, 42.88], [1.01, 4.44, 42.05], [5.97, 3.59, 41.53], [0.26, 3.42, 40.7], [6.95, 4.94, 39.84], [6.95, 2.37, 39.36], [5.22, 2.56, 38.5], [1.02, 4.46, 37.65], [5.98, 3.61, 37.17], [0.26, 3.42, 36.31], [6.95, 4.94, 35.46], [6.95, 2.37, 34.98], [5.22, 2.56, 34.12], [1.02, 4.42, 33.3], [5.96, 3.58, 32.78], [0.25, 3.38, 31.96], [7.0, 4.99, 31.25], [6.98, 2.53, 30.44], [5.17, 2.58, 29.84], [1.2, 4.73, 28.87], [5.99, 9.0, 46.06], [0.1, 8.55, 45.11], [7.04, 10.22, 44.32], [6.97, 7.59, 43.69], [5.22, 7.71, 42.88], [1.01, 9.59, 42.05], [5.97, 8.74, 41.53], [0.26, 8.56, 40.7], [6.95, 10.09, 39.84], [6.95, 7.51, 39.36], [5.22, 7.71, 38.5], [1.02, 9.61, 37.65], [5.98, 8.75, 37.17], [0.26, 8.56, 36.31], [6.95, 10.09, 35.46], [6.95, 7.51, 34.98], [5.22, 7.71, 34.12], [0.99, 9.6, 33.29], [5.97, 8.73, 32.72], [0.26, 8.6, 31.91], [6.96, 10.2, 31.01], [7.1, 7.62, 30.48], [5.05, 7.67, 29.49], [1.03, 9.66, 28.78], [1.03, 2.14, 46.06], [2.58, 1.69, 45.11], [2.08, 3.36, 44.32], [2.01, 0.73, 43.69], [0.26, 0.84, 42.88], [3.49, 2.73, 42.05], [1.01, 1.87, 41.53], [2.74, 1.7, 40.7], [1.99, 3.23, 39.84], [1.99, 0.65, 39.36], [0.26, 0.84, 38.5], [3.5, 2.75, 37.65], [1.02, 1.89, 37.17], [2.74, 1.7, 36.31], [1.99, 3.23, 35.46], [1.99, 0.65, 34.98], [0.26, 0.84, 34.12], [3.47, 2.72, 33.29], [0.99, 1.84, 32.73], [2.73, 1.66, 31.92], [2.0, 3.25, 31.1], [2.1, 0.76, 30.42], [0.15, 0.83, 29.46], [3.68, 3.03, 28.77], [1.03, 7.29, 46.06], [2.58, 6.83, 45.11], [2.08, 8.5, 44.32], [2.01, 5.88, 43.69], [0.26, 5.99, 42.88], [3.49, 7.88, 42.05], [1.01, 7.02, 41.53], [2.74, 6.85, 40.7], [1.99, 8.37, 39.84], [1.99, 5.8, 39.36], [0.26, 5.99, 38.5], [3.5, 7.89, 37.65], [1.02, 7.04, 37.17], [2.74, 6.85, 36.31], [1.99, 8.37, 35.46], [1.99, 5.8, 34.98], [0.26, 5.99, 34.12], [3.51, 7.88, 33.31], [1.0, 7.02, 32.78], [2.78, 6.89, 31.96], [2.02, 8.46, 31.2], [2.09, 5.9, 30.61], [0.24, 5.97, 29.94], [3.3, 7.95, 28.83], [3.51, 0.43, 46.06], [5.06, 10.27, 45.11], [4.56, 1.64, 44.32], [4.49, 9.31, 43.69], [2.74, 9.42, 42.88], [5.97, 1.01, 42.05], [3.49, 10.45, 41.53], [5.22, 10.28, 40.7], [4.47, 1.51, 39.84], [4.47, 9.23, 39.36], [2.74, 9.42, 38.5], [5.98, 1.03, 37.65], [3.5, 10.47, 37.17], [5.22, 10.28, 36.31], [4.47, 1.51, 35.46], [4.47, 9.23, 34.98], [2.74, 9.42, 34.12], [5.97, 1.0, 33.27], [3.48, 10.43, 32.75], [5.24, 10.27, 31.86], [4.49, 1.58, 31.15], [4.5, 9.35, 30.42], [2.56, 9.33, 29.73], [5.84, 1.29, 28.74], [3.51, 5.57, 46.06], [5.06, 5.12, 45.11], [4.56, 6.79, 44.32], [4.49, 4.16, 43.69], [2.74, 4.28, 42.88], [5.97, 6.16, 42.05], [3.49, 5.31, 41.53], [5.22, 5.13, 40.7], [4.47, 6.66, 39.84], [4.47, 4.08, 39.36], [2.74, 4.27, 38.5], [5.98, 6.18, 37.65], [3.5, 5.32, 37.17], [5.22, 5.13, 36.31], [4.47, 6.66, 35.46], [4.47, 4.08, 34.98], [2.74, 4.27, 34.12], [5.97, 6.18, 33.3], [3.52, 5.34, 32.79], [5.22, 5.19, 31.96], [4.53, 6.75, 31.07], [4.53, 4.22, 30.57], [2.71, 4.25, 29.8], [6.18, 6.0, 28.92]], "largest_force_eV_per_A": 0.181}, "notes_on_the_results": {"warnings": ["Sr₂GeSe₄'s bare levels, and so the dipole, are those of its partly filled plane, and may be far from a real surface's. So may the line-up, where the crystals hardly bond.", "The joined cell has rearranged, moving an atom of Sr in Sr₂GeSe₄ by 1.3 Å, and another search could end elsewhere."]}, "run_times": ["structure search with the learned potential PET-MAD and D3 (200 atoms): 712 s on 16 vCPUs (Intel Xeon).", "r²SCAN+rVV10 potentials and edges of a bulk crystal in our DFT code, 2 runs (6 to 14 atoms): 4 to 10 s each on 16 vCPUs (AMD EPYC).", "HSE06 band edges of a bulk crystal in our DFT code, 2 runs (6 to 14 atoms): 5 to 34 s each on 16 vCPUs (AMD EPYC).", "r²SCAN+rVV10 relaxation of a slab in our DFT code, 4 runs (56 to 200 atoms): 58 to 2,250 s each on 16 vCPUs (AMD EPYC).", "r²SCAN+rVV10 single point of a slab in our DFT code, 3 runs (56 to 200 atoms): 50 to 748 s each on 16 vCPUs (AMD EPYC, Intel Xeon)."]}